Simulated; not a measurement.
{"formula": "Co2Pt7", "space_group": "Fmmm", "property": "magnetocrystalline anisotropy and orbital moments", "method": {"name": "r²SCAN with spin–orbit coupling, in the projected form, by second variation, summed by tetrahedra", "program": "dft", "known_error": "On 20 ferromagnetic metals in our tests, given their measured structures and orders, it had the measured easy direction for 16 and the anisotropy constant within a factor of two for 10, but another order can reverse its sign. r²SCAN has no unique form for spins that can tilt. On 60 random magnets with small cells, in the DFT code but with smearing, older PAW data and coarser k-meshes, the spin–orbit part in its multicollinear form, which we trust less, differed from the projected form's by a median of 21%, and had the other sign for 6. In the projected form, second variation came within 10% of self-consistent runs for 56 of the 58 of those that had both."}, "notes": ["The anisotropy field is 2K/M, the magnetic hardness is √(K/μ₀M²), and the bound on the energy product is for a coercivity as large as that field.", "With so heavy an element, second variation can be a third off a self-consistent result.", "The anisotropy is for 0 K, and includes the dipolar energy. We haven't tested the orbital moments against measurements.", "An element's sites are numbered as they come in the structure.", "The remaining notes are on the crystal's structure and ground state.", "r²SCAN can give a metal moments that are too large, or that the real one lacks, and can choose the wrong order."], "structure": {"cell": {"a": 3.855, "b": 11.635, "c": 11.658}, "sites": [["Co", "8h", 0, 0.3316, 0], ["Pt", "4a", 0, 0, 0], ["Pt", "8i", 0, 0, 0.3358], ["Pt", "16m", 0, 0.1696, 0.159]], "relaxed_in": "r²SCAN", "starting_structure": "a guess, made by putting other elements into another crystal's structure, and relaxing or resizing it with learned potentials"}, "values": {"anisotropy_constant_MJ_per_m3": 0.52, "anisotropy_energy_meV_per_magnetic_atom": 0.21, "easy_axis": "b", "hard_axis": "a", "direction_is_clear_of_the_k_point_error": true, "anisotropy_field_T": 2.3, "magnetic_hardness_parameter": 1.42, "bound_on_the_energy_product_kJ_per_m3": 65, "spin_magnetisation_T": 0.57, "orbital_moments_μB": {"spins along b": {"Co": 0.029, "Pt1": 0.07, "Pt2": 0.043, "Pt3": 0.057}, "spins along c": {"Co": 0.054, "Pt1": 0.114, "Pt2": 0.038, "Pt3": 0.056}}}, "ground_state": {"method": "r²SCAN", "program": "dft", "energy_above_hull_meV_per_atom": 0, "magnetic_order": "ferromagnetic"}, "notes_on_the_results": {"notes": ["Spin–orbit coupling is added to the collinear state by second variation. In r²SCAN the spin moments within atomic spheres are Co 2.32, Pt1 0.34, Pt2 0.24, Pt3 0.30 μB. The magnetic atoms are taken to be those of Co.", "The easiest direction is b. Spins along c cost 0.214 meV per magnetic atom more, and along a, the hardest, 1.329. The barrier between the first two is K = 0.52 MJ/m³, to within about 0.16 from the k-points and how they are summed.", "In meV per magnetic atom, the energy along c less that along b is made of +0.206 from spin–orbit coupling in second variation with smearing, −0.012 from removing the smearing and +0.020 from the dipolar fields between the atoms (without a sample's shape). Half the change in each element's spin–orbit energy is Co −0.193, Pt +0.354. That splits what two elements cause together equally between them, and would add up to the first part if second order were exact.", "Orbital moments are means over a site's atoms, projected on orthogonalised (Löwdin) atomic orbitals, in second variation, and positive where parallel to the atom's spin.", "The dipolar part is summed over the spin density of the run without spin–orbit coupling. It leaves out each atom's field on itself, taking an atom to be all the points that lie nearest to it.", "In its projected form, r²SCAN sees the spin density only along the direction that is being tested, so a tilt of the spins away from that direction has no exchange field.", "The finest k-mesh has 10,125 points. The directions' energies are summed on it by tetrahedra, which have no smearing but converge more slowly with the k-mesh. The density, the spin and orbital moments and the elements' shares have a Gaussian smearing of 0.1 eV. The PAW data and the cutoff, of 627 eV, are the defaults of the DFT code."]}, "run_times": {"this_property": ["r²SCAN single point (9 atoms, 375 k-points, spin-polarised): 52 s on 4 vCPUs (Intel Xeon).", "NumPy and SciPy, dipolar sum over the spin density: 6 s on 4 vCPUs (Intel Xeon).", "r²SCAN single point with force-theorem magnetic anisotropy, continued from the converged state, 2 runs (9 atoms, 375 k-points, spin-polarised): 5.8 min (3,000-point k-mesh for the non-self-consistent bands) and 13 min (10,125-point k-mesh for the non-self-consistent bands) on 4 vCPUs (Intel Xeon).", "Together these used 81 vCPU-minutes."]}}